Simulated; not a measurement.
{"formula": "RuIr3Ga4", "space_group": "I4/mmm", "property": "Bader charges", "method": {"name": "r²SCAN, with Bader's analysis of the density", "program": "our DFT code", "known_error": "In our tests on over 100 crystals, our DFT code's and VASP's mean charges of an element differed by 0.01 e in the median, and by about 0.3 e at most, in perchlorates, where our DFT code's match a calculation with all the electrons."}, "notes": ["Sites are numbered by element in the order of the structure's list, and are given only where an element's atoms differ by 0.05 e or more.", "A Bader charge is not an oxidation state: in a salt it's usually smaller, and in an alloy it also counts how the atoms share the space.", "Our own script averages the atoms' charges, and gives any maximum of the density on a bond between two like atoms of a non-metal or metalloid to those atoms.", "Electrons between the atoms, as in an electride, count as an atom's unless the density has a maximum there.", "The values leave out spin–orbit coupling."], "caution": "The crystal's structure or ground state is in some doubt; see the notes after the results.", "structure": {"cell": {"a": 4.261, "c": 12.067}, "sites": [["Ru", "2a", 0, 0, 0], ["Ir", "2b", 0, 0, 0.5], ["Ir", "4e", 0, 0, 0.2494], ["Ga", "8g", 0, 0.5, 0.1227]], "relaxed_in": "r²SCAN", "starting_structure": "a guess, made by putting other elements into another crystal's structure, and relaxing or resizing it with learned potentials"}, "values": {"mean_charges_e": {"Ru": -0.47, "Ir": -0.95, "Ga": 0.83}, "charges_of_unlike_sites_e": {"Ir1": -1.04, "Ir2": -0.9}, "mean_basin_volumes_Å3": {"Ru": 15.6, "Ir": 18.1, "Ga": 9.9}}, "ground_state": {"method": "r²SCAN", "program": "our DFT code", "energy_above_hull_meV_per_atom": 0, "magnetic_order": "none"}, "notes_on_the_results": {"notes": ["The remaining notes are on the crystal's structure and ground state.", "Learned potentials relaxed some other structures of this formula and put them higher, and DFT didn't calculate them, so one may still be lower."]}, "run_times": {"this_property": ["Our DFT code, r²SCAN single point with Bader charges (8 atoms, 800 k-points): 23 s on 4 vCPUs (AMD EPYC)."]}}